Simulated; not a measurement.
{"formula": "GdHgSbO", "space_group": "P4/nmm", "property": "magnetic ground state among collinear orders", "method": {"name": "r²SCAN", "program": "dft", "known_error": "On compounds whose moments are Gd's in our tests, it told rightly whether a magnet has a net moment or is an antiferromagnet in 74 of 88, and gave a net moment to 14 of the 68 antiferromagnets. Its competing phases and elements may have used any of our builds. Put on one zero, their energies agreed within 0.13 meV per atom in nine of ten, but about one magnetic run in fifty ended in another state."}, "notes": ["The moments are spins alone, and a site's is that within a sphere whose radius is about 0.4 of its atom's shortest bond.", "The values with spin–orbit coupling rest on a further run, with no atom moved and the spins started along c. All the others leave it out.", "r²SCAN can choose the wrong magnetic order in a metal."], "caution": "Some of these results are doubtful; see the notes after them.", "structure": {"origin_choice": 2, "cell": {"a": 4.21, "c": 9.859}, "sites": [["Gd", "2c", 0.25, 0.25, 0.3968], ["Hg", "2a", 0.75, 0.25, 0], ["Sb", "2c", 0.25, 0.25, 0.7912], ["O", "2b", 0.75, 0.25, 0.5]], "relaxed_in": "r²SCAN", "starting_structure": "a guess, made by putting other elements into a structure that a learned potential had relaxed, and scaling its cell"}, "values": {"magnetic_order": "antiferromagnetic", "kind_of_order_is_decided_in_this_method": true, "net_moment_μB_per_formula_unit": 0.0, "site_moments_μB": {"Gd": [6.87, -6.87]}, "with_spin_orbit": {"sizes_of_spin_moments_μB": {"Gd": 6.85}}, "without_it_on_the_same_k_points": {"sizes_of_spin_moments_μB": {"Gd": 6.87}}, "list_of_orders": [{"order": "the ground state's order (spins opposed in all of the Gd–Gd pairs at 3.61 Å, none at 4.21 Å and none at 8.35 Å)", "energy_meV_per_magnetic_atom": -5.7}, {"order": "spins opposed in half of the Gd–Gd pairs at 3.61 Å, all at 4.21 Å and half at 8.35 Å", "energy_meV_per_magnetic_atom": -3.7}, {"order": "spins opposed in all of the Gd–Gd pairs at 3.61 Å, none at 4.21 Å and all at 8.35 Å", "energy_meV_per_magnetic_atom": -3.0}, {"order": "spins opposed in half of the Gd–Gd pairs at 3.61 Å, half at 4.21 Å and half at 8.35 Å", "energy_meV_per_magnetic_atom": -1.9}, {"order": "parallel spins", "energy_meV_per_magnetic_atom": 0}]}, "ground_state": {"method": "r²SCAN", "program": "dft", "energy_above_hull_meV_per_atom": 181}, "notes_on_the_results": {"notes": ["By their coarse meshes of k-points, the list's energies can be several meV off.", "Spins are opposed in all of the Gd–Gd pairs at 3.61 Å and in none at 4.21 Å. The spins form (001) layers 2.0 to 7.8 Å apart, two up and two down.", "This is the lowest state found from seven collinear starts. The list's distances and energies, per Gd, are from rougher runs with fewer k-points, on the structure relaxed from parallel spins. With the two compared states relaxed and with the full k-points, this state lies 5.9 meV per Gd below parallel spins. The list leaves out further states, from −0.6 up.", "The ground state's bands, in r²SCAN, touch or overlap only slightly, and that functional can close a real gap."]}}